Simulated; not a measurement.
{"material": "SnAs", "structure_type": "space group Fm-3m", "space_group": "Fm-3m (225)", "method": "Plane-wave PAW DFT, on a perfect, fully ordered crystal. r²SCAN, PBEsol and RPBE each relaxed it at 0 K within its space group, and searched its primitive cell for a lower electronic or magnetic state. Each keeps its own lattice. The main method is r²SCAN, whose lattice and moments any further method takes, with no such search. Spin–orbit coupling is left out unless it's named. The values are thermal means at 295 K over the interpolated bands' Fermi surface, of both spins. ρλ is the resistivity times the mean free path if every state has the same path, and at equal specularity and reflection a lower one usually means that walls and grain boundaries cost less. Its mean is that of the mean conductivity. The ballistic conductance is per area of the named plane. Sheets are counted in the double-zone scheme where the space group sticks bands together. These values have no lab check of their own.", "conventional_cell_by_method": {"r²SCAN": {"a_A": 5.75}, "PBEsol": {"a_A": 5.7131}, "RPBE": {"a_A": 5.8544}}, "primitive_cell_in_r²SCAN": {"vectors_A": [[0.0, 2.875, 2.875], [2.875, 0.0, 2.875], [2.875, 2.875, 0.0]], "fractional_sites": [["Sn", 0.0, 0.0, 0.0], ["As", 0.5, 0.5, 0.5]]}, "doubts": ["Some of these results are doubtful; see the notes after them."], "by_method": {"r²SCAN": {"rho_lambda_1e-16_ohm_m2": 9.63, "ballistic_conductance_1e15_S_m2": {"(001)": 0.689, "(110)": 0.792, "(111)": 0.838, "mean over all planes": 0.779}, "area_of_both_spins_per_A2": 31.7, "mean_speed_1e5_m_s": 15.2, "states_per_eV_and_atom": 0.31}, "PBEsol": {"rho_lambda_1e-16_ohm_m2": 9.33, "ballistic_conductance_1e15_S_m2": {"(001)": 0.715, "(110)": 0.818, "(111)": 0.864, "mean over all planes": 0.804}, "area_of_both_spins_per_A2": 32.8, "mean_speed_1e5_m_s": 15.0, "states_per_eV_and_atom": 0.318}, "RPBE": {"rho_lambda_1e-16_ohm_m2": 9.84, "ballistic_conductance_1e15_S_m2": {"(001)": 0.673, "(110)": 0.775, "(111)": 0.821, "mean over all planes": 0.762}, "area_of_both_spins_per_A2": 31.1, "mean_speed_1e5_m_s": 14.2, "states_per_eV_and_atom": 0.344}, "r²SCAN with spin–orbit coupling": {"rho_lambda_1e-16_ohm_m2": 9.63, "ballistic_conductance_1e15_S_m2": {"(001)": 0.689, "(110)": 0.792, "(111)": 0.838, "mean over all planes": 0.779}, "area_of_both_spins_per_A2": 31.7, "mean_speed_1e5_m_s": 15.2, "states_per_eV_and_atom": 0.311}, "LAK": {"rho_lambda_1e-16_ohm_m2": 9.76, "ballistic_conductance_1e15_S_m2": {"(001)": 0.678, "(110)": 0.781, "(111)": 0.828, "mean over all planes": 0.769}, "area_of_both_spins_per_A2": 31.3, "mean_speed_1e5_m_s": 15.2, "states_per_eV_and_atom": 0.305}, "TASK": {"rho_lambda_1e-16_ohm_m2": 9.79, "ballistic_conductance_1e15_S_m2": {"(001)": 0.677, "(110)": 0.778, "(111)": 0.824, "mean over all planes": 0.766}, "area_of_both_spins_per_A2": 31.2, "mean_speed_1e5_m_s": 15.9, "states_per_eV_and_atom": 0.291}, "HSE06": {"rho_lambda_1e-16_ohm_m2": 9.6, "ballistic_conductance_1e15_S_m2": {"(001)": 0.693, "(110)": 0.794, "(111)": 0.84, "mean over all planes": 0.781}, "area_of_both_spins_per_A2": 31.8, "mean_speed_1e5_m_s": 16.4, "states_per_eV_and_atom": 0.287}}, "mean_rho_lambda": {"range_across_methods_as_percent_of_their_mean": 5.3, "over_copper's_in_the_same_functional": {"r²SCAN": 1.47, "PBEsol": 1.43, "RPBE": 1.42, "r²SCAN with spin–orbit coupling": 1.46, "LAK": 1.48, "TASK": 1.49, "HSE06": 1.46}}, "sheets_in_r²SCAN_at_0_K_with_at_least_1_percent_of_the_area": [{"copies": 3, "form": "closed, around electrons", "percent_of_the_area": 96.0, "mean_speed_1e5_m_s": 15.4}, {"copies": 1, "form": "closed, around electrons", "percent_of_the_area": 4.3, "mean_speed_1e5_m_s": 11.4}], "percent_of_the_projected_states_within_0.1_eV_of_the_Fermi_level_in_r²SCAN": {"Sn s": 21, "Sn p": 33, "Sn d": 1, "As s": 4, "As p": 40, "As d": 1}, "notes_on_the_results": {"doubts": ["In r²SCAN, PBEsol, RPBE and r²SCAN with spin–orbit coupling the program warned that its phonons hadn't converged with their meshes."]}, "run_times": ["r²SCAN relaxation of the crystal, with a search for lower electronic states, in the DFT code (2 atoms): 25 s on 32 vCPUs (AMD EPYC).", "PBEsol relaxation of the crystal, with a search for lower electronic states, in the DFT code (2 atoms): 17 s on 32 vCPUs (AMD EPYC 9755).", "RPBE relaxation of the crystal, with a search for lower electronic states, in the DFT code (2 atoms): 30 s on 32 vCPUs (AMD EPYC).", "r²SCAN Fermi surface, in the DFT code (2 atoms): 9 s on 16 vCPUs (Intel Xeon 6975P-C).", "PBEsol Fermi surface, in the DFT code (2 atoms): 4 s on 16 vCPUs (AMD EPYC 9755).", "RPBE Fermi surface, in the DFT code (2 atoms): 9 s on 16 vCPUs (Intel Xeon).", "r²SCAN with spin–orbit coupling Fermi surface, in the DFT code (2 atoms): 12 s on 16 vCPUs (Intel Xeon 6975P-C).", "LAK Fermi surface, in the DFT code (2 atoms): 11 s on 16 vCPUs (Intel Xeon Platinum 8488C).", "TASK Fermi surface, in the DFT code (2 atoms): 13 s on 16 vCPUs (AMD EPYC).", "HSE06 Fermi surface, in the DFT code (2 atoms): 12 s on 16 vCPUs (Intel Xeon)."]}